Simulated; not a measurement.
{"formula": "La4SnAs2", "space_group": "I-42d", "property": "Bader charges", "method": {"name": "r²SCAN+rVV10, with Bader's analysis of the density", "program": "our DFT code", "known_error": "In our tests on over 100 crystals, our DFT code's and VASP's mean charges of an element differed by 0.01 e in the median, and by about 0.3 e at most, in perchlorates, where our DFT code's match a calculation with all the electrons."}, "notes": ["A Bader charge is not an oxidation state: in a salt it's usually smaller, and in an alloy it also counts how the atoms share the space.", "Our own script averages the atoms' charges, and gives any maximum of the density on a bond between two like atoms of a non-metal or metalloid to those atoms.", "Electrons between the atoms, as in an electride, count as an atom's unless the density has a maximum there.", "The values leave out spin–orbit coupling."], "caution": "The crystal's structure or ground state is in some doubt; see the notes after the results.", "values": {"mean_charges_e": {"La": 1.33, "Sn": -1.8, "As": -1.77}, "mean_basin_volumes_Å3": {"La": 25.0, "Sn": 40.1, "As": 33.9}}, "structure": {"cell": {"a": 9.456, "c": 9.307}, "sites": [["La", "16e", 0.0629, 0.1727, 0.3148], ["Sn", "4a", 0, 0, 0], ["As", "8d", 0.3665, 0.25, 0.125]], "relaxed_in": "r²SCAN+rVV10", "starting_structure": "a guess, made by putting other elements into another crystal's structure, and relaxing or resizing it with learned potentials"}, "ground_state": {"method": "r²SCAN+rVV10", "program": "our DFT code", "energy_above_hull_meV_per_atom": 50, "magnetic_order": "ferromagnetic", "kind_of_order_is_decided_in_this_method": false}, "notes_on_the_results": {"notes": ["The remaining notes are on the crystal's structure and ground state.", "The magnetic order is undecided, since a rougher run with opposed spins, which are slight within the atomic spheres, ended near or below parallel spins and wasn't followed up. DFT often gives a metal weak moments that the real one lacks, so this one's may not be real."]}, "run_times": {"this_property": ["Our DFT code, r²SCAN+rVV10 single point with Bader charges (14 atoms, 6×6×6 k-mesh, spin-polarised): 96 s on 16 vCPUs (AMD EPYC)."]}}